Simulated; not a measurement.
{"series": "Reactions with NH3 in the gas: protolysis, by its H–NH2, at a precursor's I", "what_changes": "the precursor, which may be a fragment of one or the product of its earlier exchanges, and may never have been made", "about": "These values are gathered from the members' own records, and the series may have further members that aren't given here. A pair of members is compared in the methods that have both. The methods disagree on it if two put it in opposite orders, each by more than any stated margin, and it's otherwise too close to tell if one is within that margin. Signs are counted likewise. A percentage is null where the mean size is within the margin. Agreement between methods doesn't show that they're right.", "quantities": [{"quantity": "the reaction's enthalpy at 298 K, in kJ/mol", "methods_and_checks": ["Single points in def2-TZVPD in PySCF, on ωB97X-D3(BJ) structures (or in a few cases ωB97X-V's) that the learned potential OrbMol-v2 proposed, with harmonic thermal terms. Each is one reaction of free molecules in the gas, which was listed by rule, and the pair may react faster in another way. Against measurements on small molecules, ωB97M-V missed three of our five marks. Its reaction enthalpies are off by 7 kJ/mol on average (8%) in 27 cases with no transition metal, which passed, and by 20 (24%) in 14 with one, which missed. Its 16 rates of abstraction are off threefold on average, which passed. Its 12 other rates are off twentyfold, and their changes between like cases by 106%, which missed. The worst are its only two of transition metals: Ti(NMe2)4 with NH3 is ten million times too slow, for no known reason, and Fe(CO)4 with H2, which changes spin, 20,000 times too fast. Its 20 activation energies are off by 7 kJ/mol (42%), which missed. In that order CCSD(T), which lacks that Ti case, is off by 6%, 16%, elevenfold, eightfold and 21%. Four more cases have no calculated rate. Nearly all the rates are of silanes and germanes, and none is of Mo, W, Ru, Rh or Ir, nor of an exchange between centres, a silylation, an addition to an oxo or a transfer of O."], "members": [{"member": "Hf(NH2)2I2 + NH3 → Hf(NH2)3I + HI", "note": "Its own record has doubts.", "ωB97M-V": 72.6, "PW6B95-D3(BJ)": 80.8, "PBE0-D3(BJ)": 81.6, "r²SCAN-D4": 77.7}, {"member": "Hf(NH2)3I + NH3 → Hf(NH2)4 + HI", "ωB97M-V": 95.8, "PW6B95-D3(BJ)": 102.5, "PBE0-D3(BJ)": 104.4, "r²SCAN-D4": 101.5}, {"member": "Hf(NH2)I3 + NH3 → Hf(NH2)2I2 + HI", "ωB97M-V": 60.6, "PW6B95-D3(BJ)": 71.2, "PBE0-D3(BJ)": 70.6, "r²SCAN-D4": 65.8}, {"member": "SiH2INH2 + NH3 → SiH2(NH2)2 + HI", "note": "Its own record has doubts.", "ωB97M-V": 23.5, "PW6B95-D3(BJ)": 29.1, "PBE0-D3(BJ)": 33.6, "r²SCAN-D4": 28.7}, {"member": "Ta(NH2)2I3 + NH3 → Ta(NH2)3I2 + HI", "ωB97M-V": 29.3, "PW6B95-D3(BJ)": 46.3, "PBE0-D3(BJ)": 44.6, "r²SCAN-D4": 39.3}, {"member": "Ta(NH2)3I2 + NH3 → Ta(NH2)4I + HI", "ωB97M-V": 44.6, "PW6B95-D3(BJ)": 54.7, "PBE0-D3(BJ)": 55.1, "r²SCAN-D4": 50.0}, {"member": "Ta(NH2)I4 + NH3 → Ta(NH2)2I3 + HI", "ωB97M-V": 18.8, "PW6B95-D3(BJ)": 37.8, "PBE0-D3(BJ)": 34.8, "r²SCAN-D4": 29.0}, {"member": "Ti(NH2)2I2 + NH3 → Ti(NH2)3I + HI", "ωB97M-V": 58.4, "PW6B95-D3(BJ)": 70.7, "PBE0-D3(BJ)": 70.3, "r²SCAN-D4": 69.3}, {"member": "Ti(NH2)3I + NH3 → Ti(NH2)4 + HI", "ωB97M-V": 87.8, "PW6B95-D3(BJ)": 96.2, "PBE0-D3(BJ)": 97.7, "r²SCAN-D4": 97.1}, {"member": "Ti(NH2)I3 + NH3 → Ti(NH2)2I2 + HI", "ωB97M-V": 45.9, "PW6B95-D3(BJ)": 62.5, "PBE0-D3(BJ)": 60.1, "r²SCAN-D4": 59.3}], "agreement": {"margin": 4.0, "all methods": {"on_each_member's_sign": {"agree": 10, "disagree": 0}, "on_each_pair's_order": {"agree": 42, "disagree": 1, "too_close_to_tell": 2}}, "PW6B95-D3(BJ) against ωB97M-V": {"on_each_member's_sign": {"agree": 10, "disagree": 0}, "on_each_pair's_order": {"agree": 42, "disagree": 1, "too_close_to_tell": 2}, "mean_difference": 11.5, "mean_absolute_difference_as_percent_of_the_mean_size": 21.3, "mean_absolute_difference_in_changes_between_members_as_percent_of_their_mean_size": 17.4}, "PBE0-D3(BJ) against ωB97M-V": {"on_each_member's_sign": {"agree": 10, "disagree": 0}, "on_each_pair's_order": {"agree": 42, "disagree": 0, "too_close_to_tell": 3}, "mean_difference": 11.6, "mean_absolute_difference_as_percent_of_the_mean_size": 21.5, "mean_absolute_difference_in_changes_between_members_as_percent_of_their_mean_size": 9.7}, "r²SCAN-D4 against ωB97M-V": {"on_each_member's_sign": {"agree": 10, "disagree": 0}, "on_each_pair's_order": {"agree": 42, "disagree": 0, "too_close_to_tell": 3}, "mean_difference": 8.04, "mean_absolute_difference_as_percent_of_the_mean_size": 15.0, "mean_absolute_difference_in_changes_between_members_as_percent_of_their_mean_size": 11.1}}}, {"quantity": "the enthalpy of the fastest path's highest saddle over the free reactants at 298 K, in kJ/mol", "methods_and_checks": ["Single points in def2-TZVPD in PySCF, on ωB97X-D3(BJ) structures (or in a few cases ωB97X-V's) that the learned potential OrbMol-v2 proposed, with harmonic thermal terms. Each is one reaction of free molecules in the gas, which was listed by rule, and the pair may react faster in another way. Against measurements on small molecules, ωB97M-V missed three of our five marks. Its reaction enthalpies are off by 7 kJ/mol on average (8%) in 27 cases with no transition metal, which passed, and by 20 (24%) in 14 with one, which missed. Its 16 rates of abstraction are off threefold on average, which passed. Its 12 other rates are off twentyfold, and their changes between like cases by 106%, which missed. The worst are its only two of transition metals: Ti(NMe2)4 with NH3 is ten million times too slow, for no known reason, and Fe(CO)4 with H2, which changes spin, 20,000 times too fast. Its 20 activation energies are off by 7 kJ/mol (42%), which missed. In that order CCSD(T), which lacks that Ti case, is off by 6%, 16%, elevenfold, eightfold and 21%. Four more cases have no calculated rate. Nearly all the rates are of silanes and germanes, and none is of Mo, W, Ru, Rh or Ir, nor of an exchange between centres, a silylation, an addition to an oxo or a transfer of O."], "members": [{"member": "Hf(NH2)I3 + NH3 → Hf(NH2)2I2 + HI", "ωB97M-V": 59.2, "PW6B95-D3(BJ)": 62.6, "PBE0-D3(BJ)": 57.8, "r²SCAN-D4": 54.2}, {"member": "SiH2INH2 + NH3 → SiH2(NH2)2 + HI", "note": "Its own record has doubts.", "ωB97M-V": 33.4, "PW6B95-D3(BJ)": 34.3, "PBE0-D3(BJ)": 29.2, "r²SCAN-D4": 31.8}, {"member": "Ta(NH2)2I3 + NH3 → Ta(NH2)3I2 + HI", "ωB97M-V": 18.7, "PW6B95-D3(BJ)": 28.2, "PBE0-D3(BJ)": 12.3, "r²SCAN-D4": 7.9}, {"member": "Ta(NH2)3I2 + NH3 → Ta(NH2)4I + HI", "ωB97M-V": 28.6, "PW6B95-D3(BJ)": 32.8, "PBE0-D3(BJ)": 21.2, "r²SCAN-D4": 16.4}, {"member": "Ta(NH2)I4 + NH3 → Ta(NH2)2I3 + HI", "ωB97M-V": 17.8, "PW6B95-D3(BJ)": 28.0, "PBE0-D3(BJ)": 9.5, "r²SCAN-D4": 3.7}, {"member": "Ti(NH2)2I2 + NH3 → Ti(NH2)3I + HI", "ωB97M-V": 45.1, "PW6B95-D3(BJ)": 51.5, "PBE0-D3(BJ)": 38.4, "r²SCAN-D4": 36.3}, {"member": "Ti(NH2)I3 + NH3 → Ti(NH2)2I2 + HI", "ωB97M-V": 44.9, "PW6B95-D3(BJ)": 53.5, "PBE0-D3(BJ)": 37.4, "r²SCAN-D4": 35.2}], "agreement": {"margin": 4.0, "all methods": {"on_each_member's_sign": {"agree": 6, "disagree": 0, "too_close_to_tell": 1}, "on_each_pair's_order": {"agree": 17, "disagree": 0, "too_close_to_tell": 4}}, "PW6B95-D3(BJ) against ωB97M-V": {"on_each_member's_sign": {"agree": 7, "disagree": 0}, "on_each_pair's_order": {"agree": 18, "disagree": 0, "too_close_to_tell": 3}, "mean_difference": 6.17, "mean_absolute_difference_as_percent_of_the_mean_size": 17.4, "mean_absolute_difference_in_changes_between_members_as_percent_of_their_mean_size": 23.0}, "PBE0-D3(BJ) against ωB97M-V": {"on_each_member's_sign": {"agree": 7, "disagree": 0}, "on_each_pair's_order": {"agree": 19, "disagree": 0, "too_close_to_tell": 2}, "mean_difference": -5.99, "mean_absolute_difference_as_percent_of_the_mean_size": 16.9, "mean_absolute_difference_in_changes_between_members_as_percent_of_their_mean_size": 14.6}, "r²SCAN-D4 against ωB97M-V": {"on_each_member's_sign": {"agree": 6, "disagree": 0, "too_close_to_tell": 1}, "on_each_pair's_order": {"agree": 18, "disagree": 0, "too_close_to_tell": 3}, "mean_difference": -8.89, "mean_absolute_difference_as_percent_of_the_mean_size": 25.1, "mean_absolute_difference_in_changes_between_members_as_percent_of_their_mean_size": 27.9}}}]}